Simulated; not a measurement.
{"formula": "AgMn3Cr8S16", "space_group": "R3m", "property": "orbital make-up of the electronic states", "method": {"name": "r²SCAN, with Löwdin's projections of the states", "program": "our DFT code", "known_error": "In our tests on 61 crystals, our DFT code and VASP agreed within 0.05 eV on a centre and 1 point on a share nine times in ten, but another choice of orbitals often changes a share by 10 to 60% of itself, and typically moves a centre by 0.1 eV, or by 0.3 for an early metal's d and 0.7 for a metal's p."}, "notes": ["Our DFT code projects the states on free atoms' orbitals, made orthogonal by Löwdin's method, and our own script averages over energy, so counts and shares are approximate.", "A shell's centre is the mean energy of the middle 80% of its filled states, over all its element's atoms, and its marks are the means around their 10% and 90% points. Its count includes its share of the bonds, so a formally empty shell has one too.", "Energies are from the Fermi level, and states are counted down to −12 eV, or −17 for Cr 3d and S 3p. A shell may have gaps between its marks, so its centre is a mean and needn't be a level. Weight in a distant band can pull a mark far out, and the centre too.", "Densities of states are of both spins, and are converged to about 5%, except beside narrow peaks and in dips. Those at the Fermi level are averaged over about 0.1 eV, so beside a steep edge they take in its tail.", "The rest of the states lies in shells that aren't named, such as most elements' outer s, or in no orbital, as between the atoms. Most metals' empty p shells aren't projected on, so their neighbours' counts and shares take in part of that weight.", "The remaining notes are on the crystal's structure and ground state.", "Without a U, r²SCAN can turn an insulating sulfide or selenide with moments into a metal, as r²SCAN did GaV₄S₈ in our tests, though most such metals had no gap in HSE06 either.", "r²SCAN can give a metal moments that are too large, or that the real one lacks, and can choose the wrong order."], "caution": "The crystal's structure or ground state is in some doubt; see the notes after the results.", "values": {"filled_shells": {"Ag 4d": {"electrons_per_atom": 9.7, "centre_eV": -3.6, "lower_mark_eV": -5.0, "upper_mark_eV": -1.5}, "Mn 3d": {"electrons_per_atom": 5.2, "centre_eV": -3.17, "lower_mark_eV": -4.7, "upper_mark_eV": -1.4}, "Cr 3d": {"electrons_per_atom": 4.7, "centre_eV": -2.31, "lower_mark_eV": -5.5, "upper_mark_eV": -0.9}, "S 3p": {"electrons_per_atom": 4.8, "centre_eV": -3.26, "lower_mark_eV": -5.2, "upper_mark_eV": -1.1}}, "states_at_the_fermi_level_per_eV_per_atom": 0.26, "mean_states_per_eV_per_atom_in_ranges_from_the_fermi_level": {"−1.5 to 0 eV": 0.67, "−0.3 to 0 eV": 0.32, "0 to 0.3 eV": 0.12, "0 to 1.5 eV": 0.039}, "shares_at_the_fermi_level_percent": {"S 3p": 66, "Cr 3d": 19, "Mn 3d": 8, "Ag 4d": 4, "the rest": 3}, "states_at_the_fermi_level_per_eV_per_atom_of_its_element": {"Ag 4d": 0.32, "Mn 3d": 0.19, "Cr 3d": 0.17, "S 3p": 0.3}}, "structure": {"cell": {"a": 7.162, "c": 35.079}, "sites": [["Ag", "3a", 0, 0, 0.0001], ["Mn", "3a", 0, 0, 0.1252], ["Mn", "3a", 0, 0, 0.5006], ["Mn", "3a", 0, 0, 0.6257], ["Cr", "3a", 0, 0, 0.3141], ["Cr", "3a", 0, 0, 0.8126], ["Cr", "9b", 0.1651, 0.8349, 0.3961], ["Cr", "9b", 0.1661, 0.8339, 0.8961], ["S", "3a", 0, 0, 0.1931], ["S", "3a", 0, 0, 0.4332], ["S", "3a", 0, 0, 0.6935], ["S", "3a", 0, 0, 0.9302], ["S", "9b", 0.1522, 0.8478, 0.2695], ["S", "9b", 0.1524, 0.8476, 0.7695], ["S", "9b", 0.181, 0.819, 0.5227], ["S", "9b", 0.1853, 0.8147, 0.0241]], "relaxed_in": "r²SCAN", "starting_structure": "a guess, made by putting other elements into another crystal's structure, and relaxing or resizing it with learned potentials"}, "ground_state": {"method": "r²SCAN", "program": "our DFT code", "energy_above_hull_meV_per_atom": 0, "magnetic_order": "ferromagnetic"}, "notes_on_the_results": {"notes": ["Within 1.5 eV of the Fermi level the density of states, per eV and atom and averaged over about 0.1 eV, is highest (1.41) at −1.35 eV. Unaveraged, it is under 0.002, as in a gap or a very light band, from about +0.18 to +1.28 eV.", "The remaining notes are on the crystal's structure and ground state.", "The Mn ions lie on a symmetry axis and, by a rough count from the net moment, may have their d level partly filled, and no run started from a Jahn–Teller distortion that alternates from ion to ion. So r²SCAN could have missed a gap that needs such a distortion, or an order of the orbitals or charges.", "The ground state's Fermi level lies about 0.2 eV below a gap of about 1.1 eV, with 1 hole between them for every 28 atoms."]}, "run_times": {"this_property": ["Our DFT code, r²SCAN single point with density of states (28 atoms, 6×6×6 k-mesh, 11×11×11 k-mesh for the density of states, spin-polarised): 9.3 min on 16 vCPUs (AMD EPYC)."]}}